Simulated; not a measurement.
{"material": "R3m BaTiO₃(11-20) on P-4m2 InGaAs₂(100) [zincblende (110)]", "family": "junctions of semiconductors and insulators", "design": {"substrate": "InGaAs2", "film": "BaTiO3 R3m", "fit": 1}, "method": "One abrupt interface between two stoichiometric slabs in vacuum, at 0 K, with the film strained to the substrate. Indices are on the axes of each space group's standard setting. Each crystal was relaxed beforehand in r²SCAN+rVV10 in VASP. The learned potential PET-MAD ranked its faces and endings, and with D3 chose the arrangement, and but for magnetic metals and some other magnets set the film's thinning and inner displacements and each slab's far face, which DFT holds as they are. r²SCAN+rVV10 in our DFT code (PAW, 480 eV, dipole correction) relaxed up to 6 Å on each side of the interface, and the same atoms of each slab alone, for up to three pairs of endings. The values are those of the pair with the highest work of separation less the cost of its two cuts, which is the potential's less what the bare slabs gain in DFT. Band edges are those of the unstrained bulk crystals in HSE06, plus any spin–orbit shift from r²SCAN in VASP, lined up by the atoms' potentials in each slab's middle, and followed to the interface along any field there.", "check_against_measurements": {"summary": "The valence offsets were compared with published measurements on 103 pairs, whatever face was measured, and the conduction offsets on 40, many of them derived from measured gaps. They were 0.91 and 0.93 eV off (root mean square). Half of the valence offsets were within 0.38 eV, but 19 missed by over 1 eV, and the worst by 3.9 eV. Sorted afterwards, those with a face that is said to be made neutral by a partly filled plane, or with a warning of a field, did no better than predicting no change, and those with a gap of over 6 eV were about 1.2 eV off. The work and the dipole are unchecked. About a fifth of the library was added after this comparison: most of its magnets, ordered alloys and semimetals, every crystal of over 24 atoms, and those with Pr, Nd or a noble gas.", "properties": {"valence offset": {"bar": "missed, with a mean error in a change of 0.92 eV, against a bar of 0.35 and 1.76 for predicting no change", "least_change_taken_as_resolved": "0.95 eV"}, "conduction offset": {"bar": "missed, with a mean error in a change of 0.70 eV, against a bar of 0.35 and 1.42 for predicting no change", "least_change_taken_as_resolved": "0.95 eV"}}}, "warnings": ["Under this face, InGaAs₂'s ordered cell has planes with unlike shares of In and Ga, where a random alloy's are alike. So its bare levels and the values belong to this ordering and ending, and needn't be the alloy's.", "InGaAs₂ is a small ordered cell, which stands for a crystal whose mixed atoms are usually disordered. Its gap and band edges may differ from a random one's by a few tenths of an eV.", "Nothing tests how far the two crystals would react in time, or whether this interface could be grown. Other faces, endings or oxygen contents can give very different values."], "caution": "Some of these results are doubtful; see the notes after them.", "substrate": {"formula": "InGaAs2", "space_group": "P-4m2", "lattice_lengths_A": [4.129, 4.129, 5.929], "face": "(100)", "cells_in_the_ending": 1, "outer_planes_before_relaxing": "GaAs, InAs at 2.1 Å", "on_the_relaxed_bare_face": "each element's outermost atom lies at a depth of 0.0 Å for As, 0.8 Å for Ga and 2.2 Å for In", "hse06_gap_eV": 0.56, "r2scan_rvv10_gap_without_spin_orbit_coupling_eV": 0.33, "spin_orbit_coupling_included": true, "bare_ionisation_energy_eV": 5.18, "bare_electron_affinity_eV": 4.62}, "film": {"formula": "BaTiO3", "space_group": "R3m", "lattice_lengths_A": [5.654, 5.654, 6.944], "face": "(11-20)", "cells_in_the_ending": 1, "outer_planes_before_relaxing": "O, BaTiO at 1.4 Å, O₂ at 2.8 Å (the cut goes through a plane of O₂, and leaves it partly filled, with O)", "on_the_relaxed_bare_face": "each element's outermost atom lies at a depth of 0.0 Å for O, 1.0 Å for Ba and 1.2 Å for Ti", "note": "The lattice lengths are the unstrained crystal's, and the bare levels the strained film's.", "hse06_gap_eV": 3.67, "r2scan_rvv10_gap_without_spin_orbit_coupling_eV": 2.6, "spin_orbit_coupling_included": true, "bare_ionisation_energy_eV": 6.9, "bare_electron_affinity_eV": 3.23}, "fit": "1 cell of BaTiO₃(11-20) on 1 of InGaAs₂(100), with [1-10-1] along [010], in 24.5 Å² and 59 atoms; the film is strained by +4.7% and +3.2% in the plane and −0.8% along its normal", "values": {"valence_offset_eV": -3.9, "conduction_offset_eV": -0.79, "work_of_separation_J_per_m2": 1.08, "shortest_distance_across_A": 1.97, "interface_dipole_eV": -2.18, "alignment": "a broken gap (type III), with the lower conduction edge in BaTiO₃ and the higher valence edge in InGaAs₂"}, "standard_errors": {"valence_offset_eV": 0.21, "conduction_offset_eV": 0.21, "interface_dipole_eV": 0.26, "shortest_distance_across_A": 0.12}, "definitions": {"valence_offset_eV": "The film's valence edge less the substrate's.", "conduction_offset_eV": "The film's conduction edge less the substrate's.", "work_of_separation_J_per_m2": "The energy to part the interface into two relaxed slabs, with the film still strained.", "shortest_distance_across_A": "The shortest distance between an atom of the substrate and one of the film.", "interface_dipole_eV": "How far joining raises the film's levels against the substrate's, from where a common vacuum level puts them.", "standard_errors": "Rough allowances for tied endings, a field in a slab, charge in r²SCAN's bands or a semimetal's gap on the k-mesh. They aren't statistical, and leave out the method's own error."}, "search": ["the learned potential PET-MAD, with D3's dispersion, relaxed 32 placings of 2 pairs of endings, and has a work of separation of 1.12 J/m² for this one", "InGaAs₂ ends, before relaxing and in one cell of its face, in GaAs, InAs at 2.1 Å", "BaTiO₃ ends, before relaxing and in one cell of its face, in O, BaTiO at 1.4 Å, O₂ at 2.8 Å (the cut goes through a plane of O₂, and leaves it partly filled, with O)", "InGaAs₂'s indices are on its ordered cell's axes, and its (100) is the (110) face of its parent zincblende"], "other_endings": ["in the same DFT with InGaAs₂ ending in InAs, GaAs at 2.1 Å, which ranks 0.01 J/m² behind: valence offset −3.79 eV, conduction offset −0.68 eV, dipole −1.85 eV and work of separation 1.08 J/m², with a bare ionisation energy of 4.96 eV for InGaAs₂ and O–In nearest across (its joined cell's furthest atom, of Ba, moved 0.28 Å; less sure, for charge in r²SCAN's own bands)", "another pair of endings ties with the first, in this ranking or in the potential's alone, so its values could have come first"], "bonding": "shortest distance across 1.97 Å (O–Ga, the film's atom first); contacts within 1.17 times their covalent radii and 0.7 Å of both atoms' shortest: O–Ga 4.1 per nm² at 1.97 Å, Ba–As 4.1 per nm² at 3.24 Å", "structure": {"cell_A": [[4.129, 0.0, 0.0], [0.0, 5.929, 0.0], [0.0, 0.0, 57.6]], "symbols": "In As Ga As In As Ga As In As Ga As In As Ga As In As Ga As In As Ga As O Ba Ti O O O Ba Ti O O O Ba Ti O O O Ba Ti O O O Ba Ti O O O Ba Ti O O O Ba Ti O O", "substrate_atoms": 24, "positions_from_the_learned_potential_A": [[4.12, 5.51, 7.6], [2.06, 4.1, 6.96], [2.07, 2.98, 9.16], [0.0, 1.6, 9.21], [0.0, 5.92, 11.3], [2.06, 4.31, 11.28], [2.06, 2.96, 13.35], [0.0, 1.6, 13.35], [0.0, 0.0, 15.41], [2.06, 4.33, 15.41], [2.06, 2.96, 17.48], [0.0, 1.6, 17.48], [0.0, 0.0, 19.54], [2.06, 4.33, 19.54], [2.06, 2.96, 21.6], [0.0, 1.6, 21.6], [0.0, 0.0, 23.67], [2.06, 4.33, 23.67], [2.06, 2.96, 25.74], [4.12, 1.59, 25.73], [4.12, 0.03, 27.84], [2.05, 4.35, 27.77], [2.05, 2.84, 29.71], [4.11, 1.49, 29.96], [2.19, 4.26, 50.64], [0.17, 5.68, 49.6], [2.29, 3.01, 49.44], [0.04, 2.61, 49.49], [2.18, 4.1, 48.01], [2.16, 1.04, 48.21], [0.18, 2.73, 46.7], [2.32, 5.81, 46.76], [0.03, 5.64, 46.76], [2.17, 1.11, 45.35], [2.17, 4.07, 45.31], [0.18, 5.72, 43.93], [2.31, 2.86, 43.93], [0.04, 2.66, 43.93], [2.17, 4.07, 42.55], [2.17, 1.11, 42.51], [0.18, 2.76, 41.13], [2.31, 5.83, 41.13], [0.04, 5.63, 41.13], [2.17, 1.11, 39.75], [2.17, 4.07, 39.7], [0.18, 5.72, 38.32], [2.31, 2.86, 38.32], [0.04, 2.66, 38.32], [2.17, 4.09, 36.94], [2.17, 1.11, 36.78], [0.19, 2.69, 35.59], [2.33, 5.75, 35.44], [0.01, 5.59, 35.45], [2.13, 0.96, 33.94], [2.15, 4.05, 34.16], [0.18, 5.42, 32.55], [2.34, 2.73, 32.91], [0.01, 2.58, 32.95], [2.11, 3.78, 31.42]], "relaxed_positions_A": [[4.12, 5.51, 7.6], [2.06, 4.1, 6.96], [2.07, 2.98, 9.16], [0.0, 1.6, 9.21], [0.0, 5.92, 11.3], [2.06, 4.31, 11.28], [2.06, 2.96, 13.35], [0.0, 1.6, 13.35], [0.0, 0.0, 15.41], [2.06, 4.33, 15.41], [2.06, 2.96, 17.48], [0.0, 1.6, 17.48], [0.0, 0.0, 19.54], [2.06, 4.33, 19.54], [2.06, 2.96, 21.6], [0.0, 1.6, 21.6], [0.0, 0.0, 23.67], [2.06, 4.33, 23.67], [2.06, 2.96, 25.73], [4.12, 1.59, 25.74], [4.11, 0.03, 27.84], [2.04, 4.35, 27.77], [2.04, 2.86, 29.71], [4.1, 1.51, 29.98], [2.2, 4.21, 50.61], [0.18, 5.63, 49.57], [2.3, 2.96, 49.41], [0.05, 2.56, 49.46], [2.19, 4.05, 47.98], [2.17, 0.99, 48.18], [0.19, 2.68, 46.67], [2.33, 5.76, 46.73], [0.04, 5.59, 46.73], [2.18, 1.06, 45.32], [2.18, 4.02, 45.28], [0.19, 5.67, 43.9], [2.32, 2.81, 43.9], [0.05, 2.61, 43.9], [2.18, 4.02, 42.52], [2.18, 1.06, 42.48], [0.19, 2.71, 41.1], [2.32, 5.78, 41.1], [0.05, 5.58, 41.1], [2.18, 1.06, 39.72], [2.18, 4.02, 39.67], [0.19, 5.67, 38.29], [2.32, 2.81, 38.29], [0.05, 2.61, 38.29], [2.19, 4.05, 36.94], [2.17, 1.08, 36.79], [0.2, 2.68, 35.57], [2.34, 5.74, 35.42], [0.03, 5.59, 35.45], [2.15, 0.97, 33.94], [2.16, 4.05, 34.17], [0.2, 5.42, 32.51], [2.36, 2.75, 32.89], [0.03, 2.61, 32.96], [2.13, 3.83, 31.43]], "largest_force_eV_per_A": 0.011}, "notes_on_the_results": {"warnings": ["In the slab of BaTiO₃, the elements' potentials have shifted from the bulk's by amounts that differ by 0.65 eV, and their mean places its edges.", "BaTiO₃'s bare levels, and so the dipole, are those of its partly filled plane, and may be far from a real surface's. So may the line-up, where the crystals hardly bond.", "In r²SCAN's narrower gaps the two crystals' bands overlap, so charge that passes between them may make the offsets too small."]}, "run_times": ["structure search with the learned potential PET-MAD and D3 (59 atoms): 118 s on 16 vCPUs (Intel Xeon).", "r²SCAN+rVV10 potentials and edges of a bulk crystal in our DFT code, 2 runs (4 to 5 atoms): 6 to 8 s each on 16 vCPUs (AMD EPYC, Intel Xeon).", "HSE06 band edges of a bulk crystal in our DFT code, 2 runs (4 to 5 atoms): 6 to 7 s each on 16 vCPUs (AMD EPYC).", "r²SCAN+rVV10 relaxation of a slab in our DFT code, 5 runs (24 to 59 atoms): 19 to 229 s each on 16 vCPUs (AMD EPYC, Intel Xeon).", "r²SCAN+rVV10 single point of a slab in our DFT code, 5 runs (24 to 59 atoms): 16 to 162 s each on 16 vCPUs (AMD EPYC, Intel Xeon)."]}